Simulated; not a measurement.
{"material": "P6₃mc MoN(11-20) on P3₁21 GeO₂(10-10)", "family": "metals on semiconductors and insulators", "design": {"substrate": "GeO2 P3_121", "film": "MoN", "fit": 1}, "method": "One abrupt interface between two stoichiometric slabs in vacuum, at 0 K, with the film strained to the substrate. Indices are on the axes of each space group's standard setting. Each crystal was relaxed beforehand in r²SCAN+rVV10 in VASP. The learned potential PET-MAD ranked its faces and endings, and with D3 chose the arrangement, and but for magnetic metals and some other magnets set the film's thinning and inner displacements and each slab's far face, which DFT holds as they are. r²SCAN+rVV10 in our DFT code (PAW, 480 eV, dipole correction) relaxed up to 6 Å on each side of the interface, and the same atoms of each slab alone, for up to three pairs of endings. The values are those of the pair with the highest work of separation less the cost of its two cuts, which is the potential's less what the bare slabs gain in DFT. That pair's bare substrate is then looked up in a table, made once beforehand, of the slabs that this library's calculations relaxed for the same cut of that face. The lowest in the same cell and on the same k-mesh is taken, unless one on another mesh, or in a smaller cell that tiles this one, is clearly lower. Any with more paired anions is passed over. The table's slab is run as it stands, in this cell and on this k-mesh, and here it's 0.50 J/m² lower than the search's own. So the work of separation, the substrate's bare levels and the dipole are that slab's. The bare film is the search's own, and may not be its lowest. The field that carries the joined cell's band edges to the interface is still fitted with the search's own slab. Band edges are those of the unstrained bulk crystals in HSE06, plus any spin–orbit shift, lined up by the atoms' potentials in each slab's middle, and followed to the interface along any field there. The spin–orbit shifts of GeO₂ are from r²SCAN in VASP.", "check_against_measurements": {"summary": "The barriers were compared with published measurements on 249 pairs, whatever face was measured and with a pair's two barriers related by its measured gap, and were 0.45 eV off for electrons and 0.53 for holes (root mean square), with the largest misses on wide gaps. Their differences between two substrates under one metal beat predicting none, though for electrons only narrowly without the gaps of over 5 eV, but those between two metals on one substrate didn't: they were 0.44 eV off against 0.38, though 70% of those measured at 0.2 eV or more had the right sign. The works were compared with those of 62 pairs, mostly from liquid drops on ceramics or glass and then raised by 28% (the median by which the solid metals' calculated surface energies exceed their liquids' measured surface tensions), and were 0.76 J/m² too high on average, most of all on nitrides, SiC and diamond, and their differences were worse than predicting none (1.04 against 0.54 J/m²). The dipole is unchecked. Where two metals' barriers were calculated to differ by 0.65 eV or more, the measured difference was typically a third of that, so a ranking of metals is the calculation's, and may not hold in real contacts. The 25 electron barriers that were calculated at 0.6 eV or less, with 1.5 eV or more for holes, were 0.5 eV too low on average. About a fifth of the library was added after this comparison: most of its magnets, ordered alloys and semimetals, every crystal of over 24 atoms, and those with Pr, Nd or a noble gas. Eleven electron barriers with those metals, seven of them Cr's, were then 0.77 eV off, or 0.43 without Cr on BN, which was 2.2 eV too low. Three more were stopped unfinished.", "properties": {"electron barrier": {"bar": "missed, with an error in a change of substrate of 0.63 eV, against a bar of 0.40 and 1.31 for predicting no change", "least_change_taken_as_resolved": "0.65 eV"}, "hole barrier": {"bar": "missed, with an error in a change of substrate of 0.80 eV, against a bar of 0.40 and 1.71 for predicting no change", "least_change_taken_as_resolved": "0.8 eV"}}, "failed": {"a barrier's change between two metals on one substrate": "an error of 0.44 eV, against a bar of 0.40 and 0.38 for predicting no change", "work of separation": "an error in a change of 1.04 J/m², against a bar of 0.45 and 0.54 for predicting no change"}}, "known_limit": "Against measurements of liquid metals on crystals with a gap, this method's works of separation did worse than predicting no change. They are those of ideal, clean faces, and can be many times the measured ones, above all on diamond, SiC and nitrides.", "warnings": ["Nothing tests how far the two crystals would react in time, or whether this interface could be grown. Other faces, endings or oxygen contents can give very different values."], "caution": "Some of these results are doubtful; see the notes after them.", "substrate": {"formula": "GeO2", "space_group": "P3_121", "lattice_lengths_A": [4.927, 4.927, 5.651], "face": "(10-10)", "cells_in_the_ending": 1, "outer_planes_before_relaxing": "O, GeO at 0.5 Å, GeO at 1.2 Å, O at 1.6 Å", "on_the_relaxed_bare_face": "each element's outermost atom lies at a depth of 0.0 Å for O and 0.6 Å for Ge", "hse06_gap_eV": 5.43, "r2scan_rvv10_gap_without_spin_orbit_coupling_eV": 4.14, "spin_orbit_coupling_included": true, "bare_ionisation_energy_eV": 9.72, "bare_electron_affinity_eV": 4.28}, "film": {"formula": "MoN", "space_group": "P6_3mc", "lattice_lengths_A": [5.733, 5.733, 5.637], "face": "(11-20)", "cells_in_the_ending": 1, "outer_planes_before_relaxing": "Mo₄N₄, Mo₄N₄ at 1.4 Å, Mo₄N₄ at 2.9 Å", "on_the_relaxed_bare_face": "each element's outermost atom lies at a depth of 0.0 Å for N and 0.2 Å for Mo", "note": "The lattice lengths are the unstrained crystal's, and the bare levels the strained film's.", "bare_work_function_eV": 4.05}, "fit": "1 cell of MoN(11-20) on 2 of GeO₂(10-10), with [0001] along [0001], in 55.7 Å² and 170 atoms; the film is strained by +0.2% and −0.8% in the plane and +0.4% along its normal", "values": {"electron_barrier_eV": 0.89, "hole_barrier_eV": 4.54, "work_of_separation_J_per_m2": 2.49, "shortest_distance_across_A": 1.88, "interface_dipole_eV": -1.12}, "standard_errors": {"electron_barrier_eV": 0.03, "hole_barrier_eV": 0.03, "interface_dipole_eV": 0.01}, "definitions": {"electron_barrier_eV": "The substrate's conduction edge less the Fermi level.", "hole_barrier_eV": "The Fermi level less the substrate's valence edge.", "work_of_separation_J_per_m2": "The energy to part the interface into two relaxed slabs, with the film still strained.", "shortest_distance_across_A": "The shortest distance between an atom of the substrate and one of the film.", "interface_dipole_eV": "How far joining raises the film's levels against the substrate's, from where a common vacuum level puts them.", "standard_errors": "Rough allowances for tied endings or joined cells, a field in a slab, charge in r²SCAN's bands or a semimetal's gap on the k-mesh. They aren't statistical, and leave out the method's own error."}, "search": ["the learned potential PET-MAD, with D3's dispersion, relaxed 120 placings of 6 pairs of endings, and has a work of separation of 2.91 J/m² for this one, against its own bare slabs", "GeO₂ ends, before relaxing and in one cell of its face, in O, GeO at 0.5 Å, GeO at 1.2 Å, O at 1.6 Å", "MoN ends, before relaxing and in one cell of its face, in Mo₄N₄, Mo₄N₄ at 1.4 Å, Mo₄N₄ at 2.9 Å"], "other_endings": ["with MoN ending in Mo₄N₄, Mo₄N₄ at 1.5 Å, Mo₄N₄ at 3.0 Å, the search's own cells rank 0.00 J/m² behind in the same DFT, and that pair was taken no further", "with MoN ending in Mo₂N₂, Mo₄N₄ at 1.5 Å, Mo₄N₄ at 3.0 Å (the cut goes through a plane of Mo₄N₄, and leaves it partly filled, with Mo₂N₂), the search's own cells rank 0.40 J/m² behind in the same DFT, and that pair was taken no further", "another pair of endings ties with the first, in this ranking or in the potential's alone, so its values could have come first"], "bonding": "shortest distance across 1.88 Å (N–Ge, the film's atom first); contacts within 1.17 times their covalent radii and 0.7 Å of both atoms' shortest: N–Ge 3.6 per nm² at 1.88–2.18 Å, Mo–O 10.8 per nm² at 2.10–2.19 Å, Mo–Ge 1.8 per nm² at 2.75 Å", "structure": {"cell_A": [[0.0, 5.651, 0.0], [-9.855, 0.0, 0.0], [0.0, 0.0, 48.0]], "symbols": "O Ge O O O Ge Ge O O O Ge O O O Ge Ge O O O Ge O O O Ge Ge O O O Ge O O O Ge Ge O O O Ge O O O Ge Ge O O O Ge O O O Ge Ge O O O Ge O O O Ge Ge O O O Ge O O O Ge Ge O O O Ge O O O Ge Ge O O O Ge O O O Ge Ge O O Mo Mo N N N N Mo Mo Mo Mo Mo Mo N N N N Mo Mo N N N N Mo Mo Mo Mo Mo Mo N N N N Mo Mo N N N N Mo Mo Mo Mo Mo Mo N N N N Mo Mo N N N N Mo Mo Mo Mo Mo Mo N N N N Mo Mo N N N N Mo Mo Mo Mo Mo Mo N N N N", "substrate_atoms": 90, "positions_from_the_learned_potential_A": [[-1.48, 0.46, 7.03], [-5.71, 1.81, 7.93], [-0.93, 3.27, 7.0], [-4.05, 1.37, 8.28], [-3.2, 4.32, 8.41], [-1.56, 4.6, 7.93], [-4.01, 5.57, 9.3], [-0.7, 4.96, 9.46], [-1.46, 2.23, 9.48], [-3.31, 0.39, 10.81], [-2.27, 1.8, 10.95], [-3.22, 3.22, 11.3], [-1.17, 1.4, 12.26], [-0.56, 4.26, 12.61], [-3.83, 3.77, 12.84], [-1.36, 0.0, 13.3], [-3.02, 5.16, 13.53], [-3.63, 2.37, 13.88], [-0.74, 0.49, 14.85], [-4.66, 1.88, 15.2], [-0.74, 3.28, 15.56], [-3.63, 1.4, 16.52], [-3.02, 4.26, 16.88], [-1.36, 3.77, 17.11], [-3.83, 0.0, 17.57], [-0.56, 5.16, 17.8], [-1.17, 2.37, 18.15], [-3.2, 0.49, 19.12], [-2.2, 1.88, 19.47], [-3.2, 3.28, 19.82], [-1.17, 1.4, 20.79], [-0.56, 4.26, 21.14], [-3.83, 3.77, 21.38], [-1.35, 0.01, 21.83], [-3.0, 5.15, 22.08], [-3.66, 2.39, 22.45], [-0.77, 0.53, 23.42], [-4.81, 1.87, 23.64], [-0.94, 3.36, 24.14], [-4.09, 1.83, 25.21], [-2.98, 5.1, 25.32], [-1.59, 4.15, 25.54], [-4.11, 0.45, 26.36], [-0.43, 5.34, 26.54], [-1.78, 2.98, 26.84], [-6.4, 0.46, 7.03], [-0.78, 1.81, 7.93], [-5.86, 3.27, 7.0], [-8.98, 1.37, 8.28], [-8.13, 4.32, 8.41], [-6.49, 4.6, 7.93], [-8.94, 5.57, 9.3], [-5.63, 4.96, 9.46], [-6.39, 2.23, 9.48], [-8.24, 0.39, 10.81], [-7.2, 1.8, 10.95], [-8.15, 3.22, 11.3], [-6.1, 1.4, 12.26], [-5.49, 4.26, 12.61], [-8.75, 3.77, 12.84], [-6.29, 0.0, 13.3], [-7.95, 5.16, 13.53], [-8.56, 2.37, 13.88], [-5.66, 0.49, 14.85], [-9.59, 1.88, 15.2], [-5.66, 3.28, 15.56], [-8.56, 1.4, 16.52], [-7.95, 4.26, 16.88], [-6.29, 3.77, 17.11], [-8.75, 0.0, 17.57], [-5.49, 5.16, 17.8], [-6.1, 2.37, 18.15], [-8.13, 0.49, 19.12], [-7.13, 1.88, 19.47], [-8.13, 3.28, 19.82], [-6.1, 1.4, 20.79], [-5.49, 4.26, 21.14], [-8.75, 3.77, 21.38], [-6.31, 5.63, 21.79], [-7.97, 5.18, 22.04], [-8.66, 2.44, 22.53], [-5.62, 0.36, 23.35], [-9.73, 1.98, 23.82], [-6.1, 3.08, 23.77], [-8.76, 1.63, 25.26], [-8.09, 4.54, 25.12], [-6.57, 3.67, 25.31], [-8.54, 0.17, 26.22], [-5.52, 4.86, 26.11], [-6.68, 2.73, 26.8], [-3.4, 4.29, 40.81], [-8.34, 1.45, 40.8], [-6.8, 2.9, 41.0], [-4.89, 0.02, 40.99], [-1.87, 2.86, 41.0], [-9.82, 0.08, 40.99], [-8.27, 4.28, 40.77], [-3.35, 1.46, 40.77], [-0.92, 4.3, 39.88], [-0.94, 1.47, 39.54], [-5.85, 1.46, 39.88], [-5.87, 4.29, 39.54], [-7.47, 0.1, 39.56], [-4.23, 2.88, 39.58], [-2.54, 0.01, 39.56], [-9.16, 2.89, 39.58], [-8.25, 4.28, 38.17], [-3.33, 1.48, 38.18], [-1.73, 2.95, 38.19], [-0.13, 5.61, 38.17], [-6.65, 2.8, 38.19], [-5.05, 0.14, 38.17], [-3.42, 4.31, 38.06], [-8.35, 1.45, 38.06], [-5.8, 4.27, 36.84], [-5.98, 1.45, 36.64], [-0.87, 1.49, 36.84], [-1.05, 4.31, 36.63], [-2.6, 0.15, 36.7], [-9.14, 2.99, 36.72], [-7.53, 5.61, 36.69], [-4.22, 2.77, 36.72], [-3.39, 4.28, 35.42], [-8.33, 1.48, 35.41], [-6.69, 2.92, 35.28], [-5.07, 0.01, 35.28], [-1.76, 2.82, 35.28], [-0.14, 0.11, 35.27], [-8.35, 4.31, 35.13], [-3.42, 1.45, 35.14], [-0.85, 4.26, 33.91], [-1.08, 1.44, 33.76], [-5.74, 1.49, 33.91], [-5.99, 4.31, 33.76], [-7.52, 0.19, 33.83], [-4.21, 3.01, 33.84], [-2.61, 5.56, 33.83], [-9.16, 2.75, 33.84], [-8.31, 4.28, 32.51], [-3.41, 1.48, 32.52], [-1.78, 2.93, 32.42], [-0.14, 0.01, 32.41], [-6.7, 2.8, 32.42], [-5.08, 0.1, 32.4], [-3.45, 4.3, 32.24], [-8.37, 1.44, 32.23], [-5.85, 4.28, 31.04], [-6.01, 1.44, 30.9], [-0.86, 1.47, 31.0], [-1.08, 4.31, 30.94], [-2.63, 0.18, 30.98], [-9.17, 2.99, 30.96], [-7.57, 5.6, 30.92], [-4.28, 2.76, 31.0], [-3.46, 4.3, 29.57], [-8.41, 1.49, 29.55], [-6.76, 2.94, 29.56], [-5.1, 0.02, 29.54], [-1.84, 2.81, 29.62], [-0.16, 0.06, 29.53], [-8.36, 4.3, 29.3], [-3.49, 1.48, 29.41], [-1.01, 4.23, 28.34], [-1.08, 1.5, 28.23], [-5.81, 1.49, 28.25], [-6.01, 4.3, 28.12], [-7.64, 0.13, 27.86], [-4.38, 2.96, 28.26], [-2.57, 0.02, 28.21], [-9.3, 2.84, 28.22]], "relaxed_positions_A": [[-1.48, 0.46, 7.03], [-5.71, 1.81, 7.93], [-0.93, 3.27, 7.0], [-4.05, 1.37, 8.28], [-3.2, 4.32, 8.41], [-1.56, 4.6, 7.93], [-4.01, 5.57, 9.3], [-0.7, 4.96, 9.46], [-1.46, 2.23, 9.48], [-3.31, 0.39, 10.81], [-2.27, 1.8, 10.95], [-3.22, 3.22, 11.3], [-1.17, 1.4, 12.26], [-0.56, 4.26, 12.61], [-3.83, 3.77, 12.84], [-1.36, 0.0, 13.3], [-3.02, 5.16, 13.53], [-3.63, 2.37, 13.88], [-0.74, 0.49, 14.85], [-4.66, 1.88, 15.2], [-0.74, 3.28, 15.56], [-3.63, 1.4, 16.52], [-3.02, 4.26, 16.88], [-1.36, 3.77, 17.11], [-3.83, 0.0, 17.57], [-0.56, 5.16, 17.8], [-1.17, 2.37, 18.15], [-3.2, 0.49, 19.12], [-2.2, 1.88, 19.47], [-3.2, 3.28, 19.82], [-1.17, 1.4, 20.79], [-0.56, 4.26, 21.14], [-3.83, 3.77, 21.38], [-1.35, 0.01, 21.84], [-3.01, 5.16, 22.04], [-3.65, 2.39, 22.44], [-0.76, 0.54, 23.41], [-4.75, 1.86, 23.69], [-0.92, 3.36, 24.08], [-4.01, 1.82, 25.24], [-3.0, 5.06, 25.21], [-1.59, 4.14, 25.48], [-4.04, 0.39, 26.4], [-0.43, 5.33, 26.45], [-1.81, 3.01, 26.81], [-6.4, 0.46, 7.03], [-0.78, 1.81, 7.93], [-5.86, 3.27, 7.0], [-8.98, 1.37, 8.28], [-8.13, 4.32, 8.41], [-6.49, 4.6, 7.93], [-8.94, 5.57, 9.3], [-5.63, 4.96, 9.46], [-6.39, 2.23, 9.48], [-8.24, 0.39, 10.81], [-7.2, 1.8, 10.95], [-8.15, 3.22, 11.3], [-6.1, 1.4, 12.26], [-5.49, 4.26, 12.61], [-8.75, 3.77, 12.84], [-6.29, 0.0, 13.3], [-7.95, 5.16, 13.53], [-8.56, 2.37, 13.88], [-5.66, 0.49, 14.85], [-9.59, 1.88, 15.2], [-5.66, 3.28, 15.56], [-8.56, 1.4, 16.52], [-7.95, 4.26, 16.88], [-6.29, 3.77, 17.11], [-8.75, 0.0, 17.57], [-5.49, 5.16, 17.8], [-6.1, 2.37, 18.15], [-8.13, 0.49, 19.12], [-7.13, 1.88, 19.47], [-8.13, 3.28, 19.82], [-6.1, 1.4, 20.79], [-5.49, 4.26, 21.14], [-8.75, 3.77, 21.38], [-6.29, 5.64, 21.81], [-7.96, 5.19, 22.02], [-8.65, 2.42, 22.48], [-5.59, 0.37, 23.35], [-9.71, 1.98, 23.8], [-6.05, 3.06, 23.76], [-8.73, 1.65, 25.22], [-8.06, 4.56, 25.05], [-6.55, 3.7, 25.28], [-8.54, 0.17, 26.18], [-5.52, 4.88, 26.08], [-6.71, 2.76, 26.77], [-3.41, 4.33, 40.77], [-8.35, 1.5, 40.77], [-6.81, 2.94, 40.97], [-4.91, 0.07, 40.96], [-1.88, 2.91, 40.97], [-9.83, 0.12, 40.96], [-8.28, 4.33, 40.74], [-3.37, 1.5, 40.74], [-0.94, 4.34, 39.84], [-0.95, 1.51, 39.5], [-5.86, 1.5, 39.84], [-5.88, 4.33, 39.51], [-7.48, 0.14, 39.53], [-4.25, 2.92, 39.54], [-2.56, 0.05, 39.52], [-9.18, 2.93, 39.54], [-8.26, 4.32, 38.14], [-3.34, 1.52, 38.14], [-1.74, 2.99, 38.15], [-0.14, 5.65, 38.13], [-6.67, 2.85, 38.15], [-5.07, 0.19, 38.14], [-3.44, 4.35, 38.02], [-8.36, 1.49, 38.02], [-5.81, 4.31, 36.81], [-5.99, 1.49, 36.6], [-0.88, 1.53, 36.81], [-1.06, 4.36, 36.6], [-2.61, 0.2, 36.66], [-9.15, 3.03, 36.68], [-7.54, 5.65, 36.66], [-4.23, 2.81, 36.68], [-3.41, 4.33, 35.38], [-8.34, 1.52, 35.38], [-6.71, 2.97, 35.24], [-5.08, 0.05, 35.25], [-1.78, 2.86, 35.24], [-0.15, 0.15, 35.23], [-8.36, 4.35, 35.09], [-3.43, 1.5, 35.1], [-0.86, 4.31, 33.88], [-1.1, 1.48, 33.73], [-5.75, 1.53, 33.87], [-6.01, 4.35, 33.73], [-7.53, 0.23, 33.79], [-4.23, 3.06, 33.81], [-2.62, 5.61, 33.79], [-9.17, 2.8, 33.81], [-8.33, 4.33, 32.46], [-3.44, 1.51, 32.49], [-1.78, 2.96, 32.38], [-0.16, 0.06, 32.37], [-6.71, 2.85, 32.38], [-5.1, 0.15, 32.36], [-3.45, 4.34, 32.2], [-8.36, 1.5, 32.19], [-5.87, 4.36, 31.0], [-6.0, 1.53, 30.85], [-0.86, 1.51, 30.96], [-1.1, 4.35, 30.9], [-2.64, 0.21, 30.92], [-9.19, 3.04, 30.93], [-7.58, 5.66, 30.87], [-4.28, 2.82, 30.96], [-3.45, 4.35, 29.53], [-8.46, 1.53, 29.53], [-6.78, 2.98, 29.54], [-5.12, 0.05, 29.49], [-1.85, 2.88, 29.57], [-0.18, 0.12, 29.47], [-8.36, 4.33, 29.28], [-3.48, 1.52, 29.41], [-1.04, 4.3, 28.29], [-1.13, 1.55, 28.21], [-5.77, 1.54, 28.19], [-6.08, 4.31, 28.12], [-7.65, 0.17, 27.84], [-4.4, 2.99, 28.27], [-2.63, 0.08, 28.04], [-9.35, 2.9, 28.2]], "largest_force_eV_per_A": 0.069}, "notes_on_the_results": {"warnings": ["Alone, the slab of GeO₂ has rearranged, moving an atom of O by 2.2 Å. Its bare levels are that slab's, and the work is measured against it.", "The method joins the film to the table's slab again only where under 0.5 J/m² of work is left, so this joined cell is the search's own, and may not be the lowest. A lower one would have a higher work, and could have another line-up and dipole.", "The comparison with measurements had each search's own bare slabs and joined cell, so it doesn't test a work that is found this way."]}, "run_times": ["structure search with the learned potential PET-MAD and D3 (170 atoms): 663 s on 16 vCPUs (Intel Xeon).", "r²SCAN+rVV10 potentials and edges of a bulk crystal in our DFT code (9 atoms): 4 s on 16 vCPUs (AMD EPYC).", "HSE06 band edges of a bulk crystal in our DFT code (9 atoms): 9 s on 16 vCPUs (AMD EPYC).", "r²SCAN+rVV10 relaxation of a slab in our DFT code, 7 runs (80 to 170 atoms): 63 to 1,688 s each on 16 vCPUs (AMD EPYC, Intel Xeon).", "r²SCAN+rVV10 single point of a slab in our DFT code, 3 runs (170 atoms): 178 to 299 s each on 60 vCPUs (Intel Xeon).", "r²SCAN+rVV10 single point of a slab in our DFT code, 4 runs (80 to 90 atoms): 59 to 72 s each on 16 vCPUs (AMD EPYC, Intel Xeon).", "r²SCAN+rVV10 single point of the table's slab in our DFT code (90 atoms): 89 s on 16 vCPUs (Intel Xeon).", "HSE06 band edges of GeO₂, at listed points and over the zone, in our DFT code (9 atoms): 12 s on 16 vCPUs (Intel Xeon)."]}